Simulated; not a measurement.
{"step": "HF* → F* + H*", "face": "Mo(111)", "method": "r²SCAN+rVV10 single points in two plane-wave PAW programs, our DFT code and VASP 6.6.1 (at 600 eV, mostly on its GW or hard potentials, with real-space projectors and from a rough start in RPBE), on a saddle and the minima on its two sides, as rev-vdW-DF2 made them from a learned potential's path. They share the slab of 84 atoms, the k-mesh and the smearing. Both values are without spin, so that they can be compared. rev-vdW-DF2 found no moment at the saddle, though r²SCAN may have a lower, magnetic state. The minima needn't be the lowest states of the reactants and products, and a star marks what is adsorbed. This tests the programs, and says nothing of the functional's own error.", "bonded": {"before": "F to 1 Mo", "top": "F to 1 Mo", "after": "F to 1 Mo; H to 3 Mo"}, "top_above_the_minimum_before_it_eV": {"our DFT code": 0.113, "VASP": 0.113, "difference": "0.000 eV, 0.0% of their mean size"}, "top_above_the_minimum_after_it_eV": {"our DFT code": 1.581, "VASP": 1.584, "difference": "0.003 eV, 0.2% of their mean size"}, "run_times": ["r²SCAN+rVV10 single point on a slab in our DFT code, with a search for lower electronic states, 3 runs (86 atoms): 224 to 282 s each on 16 vCPUs (AMD EPYC)."]}